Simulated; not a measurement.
{"reaction": "Ru(acac)2(CO)2 + Si2H6 → Ru(SiH3)(acac)(CO)2 + SiH3OC(CH3)(CHC(CH3)(O))", "what": "Silylation in the gas: acac on Ru changes places with SiH3 on the Si of Si2H6.", "abbreviations": {"acac": "acetylacetonate, C5H7O2"}, "about": "One reaction of two uncharged molecules in the gas. The first is a precursor for atomic layer or chemical vapour deposition, a fragment of one or the product of its earlier exchanges, and the other a co-reactant, etchant, by-product or radical that it may meet. Such reactions run where doses overlap, and are only analogues of those on a surface. The reaction was listed by rule, so the same pair may react faster in another way, and its molecules may never have been made. Each is taken as a monomer, though some, such as BH3 and many of Al's, dimerise. Formulas show which atoms are joined, and no multiple bonds.", "method": {"program": "PySCF 2.15.1, in Gaussian basis sets with density fitting. Elements beyond Kr have scalar-relativistic core potentials, and lighter ones no relativity.", "search": "The learned potential OrbMol-v2 searched each molecule's shapes, conformers and spins. It sought the path from random guesses with the bonds half made, and by drawing the free molecules together, and followed each saddle down on both sides. Isomers of one complex are taken to interconvert freely.", "structures": "The lowest few forms of each molecule and the lowest path's saddles were relaxed in ωB97X-D3(BJ), in def2-TZVP with def2-SVP on C and H. So were that path's intermediates, and the reactants' complex and the deepest one where the potential binds them by over 34 kJ/mol, in one whole spin. That functional also gave the harmonic vibrations (by finite differences), the dipoles, the Mayer bond orders and the Hirshfeld charges, whose free atoms are spherical, spin-restricted Hartree–Fock ones.", "energies": "Single points on those structures in def2-TZVPD, with no counterpoise correction. ωB97M-V is the main method, and each molecule has the spin that is lowest in it. Open shells are unrestricted, and so is a singlet saddle, pair's complex or molecule with a partly filled d shell, where ωB97X-D3(BJ) finds that lower. Those states were tested for stability only in that functional, from which the others start. The d⁰ molecules of Cr, Ru and Os were tested too, unless a doubt says otherwise, but are taken as open shells only where all four functionals prefer that by 8 kJ/mol or more, since exact exchange favours it. Other singlet molecules are restricted and untested. r²SCAN has no exact exchange, and usually puts barriers too low. Spin–orbit coupling is left out, but for the levels of free O, OH and halogen atoms, which are from separate first-order PBE0 runs in our DFT code.", "thermal_terms": "Ideal gases at 1 bar, of rigid rotors with unscaled harmonic vibrations, each in one conformer. The entropy of modes under about 100 cm⁻¹ is damped by Grimme's formula. All the methods share these terms.", "rates": "Transition-state theory from the free reactants over each saddle, with Eckart's tunnelling. That is in series with their meeting, as hard spheres 5 Å across, and with the products' parting, by detailed balance with such a meeting (or for a single product, with its falling apart at kT/h). They're forward rates, in the limit of high pressure, with any complex in a steady state. An error of 10 kJ/mol changes one eightfold at 300 °C. The shared entropies' error can be tenfold too, and isn't in the spread."}, "known_errors": ["Against measurements on small molecules, ωB97M-V missed three of our five marks. Its reaction enthalpies are off by 7 kJ/mol on average (8%) in 27 cases with no transition metal, which passed, and by 20 (24%) in 14 with one, which missed. Its 16 rates of abstraction are off threefold on average, which passed. Its 12 other rates are off twentyfold, and their changes between like cases by 106%, which missed. The worst are its only two of transition metals: Ti(NMe2)4 with NH3 is ten million times too slow, for no known reason, and Fe(CO)4 with H2, which changes spin, 20,000 times too fast. Its 20 activation energies are off by 7 kJ/mol (42%), which missed. In that order CCSD(T), which lacks that Ti case, is off by 6%, 16%, elevenfold, eightfold and 21%. Four more cases have no calculated rate. Nearly all the rates are of silanes and germanes, and none is of Mo, W, Ru, Rh or Ir, nor of an exchange between centres, a silylation, an addition to an oxo or a transfer of O.", "In 47 random cases with a rate, most of them small, a separate search from other random starts gave one over ten times higher in 1 (2%), by 300,000 times, and over ten times lower in 2.", "DFT refines only the potential's lowest saddle for a stage, unless that fails. "], "molecules": {"Ru(acac)2(CO)2": {"spin": "singlet", "reacting_bonds": ["Ru–O 2.05 Å, order 0.52; summed over that group's 2 donor atoms, 0.96"], "charges_e": ["Ru +0.45"], "dipole_D": 2.99, "symmetry_number": 2}, "Si2H6": {"spin": "singlet", "reacting_bonds": ["Si–Si 2.33 Å, order 0.95"], "charges_e": ["Si +0.20"], "dipole_D": 0.0, "symmetry_number": 6}, "Ru(SiH3)(acac)(CO)2": {"spin": "singlet", "reacting_bonds": ["Ru–Si 2.30 Å, order 1.08"], "charges_e": ["Ru +0.31"], "dipole_D": 3.97, "symmetry_number": 1}, "SiH3OC(CH3)(CHC(CH3)(O))": {"spin": "singlet", "reacting_bonds": ["Si–O 1.70 Å, order 0.90; summed over that group's 2 donor atoms, 1.13"], "charges_e": ["Si +0.35"], "dipole_D": 3.84, "symmetry_number": 1}}, "reaction_enthalpy_at_298_K_kJ_mol": {"ωB97M-V": -28.5, "PW6B95-D3(BJ)": -36.6, "PBE0-D3(BJ)": -32.1, "r²SCAN-D4": -16.8, "range": "19.8 kJ/mol, 69% of their mean size", "signs": "agree"}, "of_which_zero_point_kJ_mol": 4.5, "reaction_entropy_at_298_K_J_mol_K": 36.2, "ωB97M-V_reaction_free_energy_at_1_bar_kJ_mol": {"100 °C": -42.1, "200 °C": -45.7, "300 °C": -49.3, "400 °C": -52.8}, "paths": [{"whole_spin": "singlet", "tries": 304, "path": "The lowest found. A lower one may exist.", "stages": [{"saddle_between": "the reactants' complex and the products' complex, by descents on the potential, whose saddle is like this one", "imaginary_mode_cm-1": "49i", "enthalpy_over_the_free_reactants_at_298_K_kJ_mol": {"ωB97M-V": 126.1, "PW6B95-D3(BJ)": 122.7, "PBE0-D3(BJ)": 128.6, "r²SCAN-D4": 138.6, "range": "15.9 kJ/mol, 12% of their mean size", "signs": "agree"}, "of_which_zero_point_kJ_mol": 9.0, "entropy_at_298_K_J_mol_K": -190.3, "parting": ["Ru–O 2.05 Å, order 0.44; summed over that group's 2 donor atoms, 0.92", "Si–Si 2.68 Å, order 0.37"], "forming": ["Ru–Si 2.46 Å, order 0.64", "Si–O 2.56 Å, order 0.04"], "other_bonds_between_the_two": ["Ru–Si 2.47 Å, order 0.65"], "charge_on_the_first_reactants_atoms_e": 0.06, "structure_Å": "Ru 0.00 0.00 0.00; C 0.17 1.12 4.17; H -0.47 1.72 4.83; H 1.20 1.51 4.18; H 0.20 0.08 4.53; C -0.34 1.11 2.75; O 0.46 0.52 1.93; C -1.57 1.69 2.45; H -2.12 2.14 3.27; C -2.14 1.77 1.16; C -3.44 2.52 0.97; H -3.38 3.14 0.07; H -3.69 3.14 1.84; H -4.22 1.77 0.82; O -1.65 1.28 0.10; C -0.20 -2.54 2.71; H -0.42 -2.83 3.75; H 0.06 -3.44 2.14; H 0.68 -1.88 2.71; C -1.37 -1.85 2.06; O -1.22 -1.44 0.82; C -2.56 -1.76 2.75; H -2.59 -2.22 3.74; C -3.80 -1.14 2.28; C -4.98 -1.28 3.23; H -4.74 -0.82 4.20; H -5.86 -0.79 2.80; H -5.20 -2.34 3.42; O -3.93 -0.53 1.22; C 0.97 1.43 -0.77; O 1.51 2.32 -1.23; C -0.68 -0.34 -1.75; O -1.15 -0.44 -2.78; Si 0.74 -2.23 -0.75; H -0.52 -2.92 -1.11; H 1.48 -3.05 0.24; H 1.56 -2.16 -1.99; Si 2.35 -0.54 0.56; H 3.21 -1.15 -0.49; H 2.46 -1.34 1.79; H 2.92 0.81 0.82"}], "lowest_complexes_found": [{"what": "the products' complex", "enthalpy_over_the_free_reactants_at_298_K_kJ_mol": {"ωB97M-V": -76.7, "PW6B95-D3(BJ)": -74.0, "PBE0-D3(BJ)": -65.8, "r²SCAN-D4": -62.4, "range": "14.3 kJ/mol, 21% of their mean size", "signs": "agree"}, "entropy_at_298_K_J_mol_K": -167.6, "parting": ["Ru–O 2.17 Å, order 0.22", "Si–Si 3.93 Å, order 0.00"], "forming": ["Ru–Si 2.36 Å, order 0.98", "Si–O 1.70 Å, order 0.91; summed over that group's 2 donor atoms, 0.97"], "charge_on_the_first_reactants_atoms_e": 0.02}]}], "rates": {"°C": [100, 200, 300, 400], "log10_rate_constant_cm3_per_molecule_and_s": {"ωB97M-V": [-34.0, -30.0, -27.4, -25.5], "PW6B95-D3(BJ)": [-33.5, -29.6, -27.1, -25.3], "PBE0-D3(BJ)": [-34.3, -30.3, -27.6, -25.7], "r²SCAN-D4": [-35.7, -31.4, -28.5, -26.5], "range": [2.2, 1.8, 1.4, 1.2]}, "ωB97M-V_log10_chance_per_collision": [-24.5, -20.6, -18.0, -16.1], "ωB97M-V_limited_at_300_°C_by": "a saddle", "ωB97M-V_tunnelling_factor_at_the_highest_saddle": [1.0, 1.0, 1.0, 1.0]}, "doubts": ["Some of these results are doubtful; see the notes after them."], "notes_on_the_results": {"doubts": ["On the potential the singlet saddle's descent towards the reactants stops in a strained form, about 121 kJ/mol over them. The way between the two wasn't sought, so the barrier may be higher.", "Only one of the two searches found the lowest saddle, and it found no other near it. So this pair's saddles are easily missed, and a far lower one may exist."]}, "run_times": ["search over shapes, conformers and spins, with the learned potential OrbMol-v2 (33 atoms): 311 s on 16 vCPUs (AMD EPYC).", "ωB97X-D3(BJ) relaxations and vibrations, and single points in four functionals, in PySCF (33 atoms): 7,561 s on 32 vCPUs (AMD EPYC).", "search over shapes, conformers and spins, with the learned potential OrbMol-v2, 3 runs (8 to 23 atoms): 16 to 166 s each on 4 vCPUs (AMD EPYC, Intel Xeon).", "ωB97X-D3(BJ) relaxations and vibrations, and single points in four functionals, in PySCF (8 atoms): 60 s on 4 vCPUs (AMD EPYC).", "ωB97X-D3(BJ) relaxations and vibrations, and single points in four functionals, in PySCF (23 atoms): 3,893 s on 16 vCPUs (AMD EPYC).", "ωB97X-D3(BJ) relaxations and vibrations, and single points in four functionals, in PySCF (18 atoms): 952 s on 8 vCPUs (AMD EPYC).", "search for a reaction's path, with the learned potential OrbMol-v2, 2 runs (41 atoms): 1,744 to 6,990 s each on 16 vCPUs (AMD EPYC, Intel Xeon).", "ωB97X-D3(BJ) saddle search and vibrations, and single points in four functionals, in PySCF (41 atoms): 18,760 s on 32 vCPUs (AMD EPYC).", "ωB97X-D3(BJ) relaxation of a complex, its vibrations, and single points in four functionals, in PySCF (41 atoms): 16,507 s on 32 vCPUs (AMD EPYC)."]}